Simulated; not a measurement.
{"reaction": "RhF6 + BCl3 → RhClF5 + BCl2F", "what": "Exchange of ligands in the gas: F on Rh changes places with Cl on the B of BCl3.", "about": "One reaction of two uncharged molecules in the gas. The first is a precursor for atomic layer or chemical vapour deposition, a fragment of one or the product of its earlier exchanges, and the other a co-reactant, etchant, by-product or radical that it may meet. Such reactions run where doses overlap, and are only analogues of those on a surface. The reaction was listed by rule, so the same pair may react faster in another way, and its molecules may never have been made. Each is taken as a monomer, though some, such as BH3 and many of Al's, dimerise. Formulas show which atoms are joined, and no multiple bonds.", "method": {"program": "PySCF 2.15.1, in Gaussian basis sets with density fitting. Elements beyond Kr have scalar-relativistic core potentials, and lighter ones no relativity.", "search": "The learned potential OrbMol-v2 searched each molecule's shapes, conformers and spins. It sought the path from random guesses with the bonds half made, and by drawing the free molecules together, and followed each saddle down on both sides. Isomers of one complex are taken to interconvert freely.", "structures": "The lowest few forms of each molecule and the lowest path's saddles were relaxed in ωB97X-D3(BJ), in def2-TZVP with def2-SVP on C and H. So were that path's intermediates, and the reactants' complex and the deepest one where the potential binds them by over 34 kJ/mol, in one whole spin. That functional also gave the harmonic vibrations (by finite differences), the dipoles, the Mayer bond orders and the Hirshfeld charges, whose free atoms are spherical, spin-restricted Hartree–Fock ones.", "energies": "Single points on those structures in def2-TZVPD, with no counterpoise correction. ωB97M-V is the main method, and each molecule has the spin that is lowest in it. Open shells are unrestricted, and so is a singlet saddle, pair's complex or molecule with a partly filled d shell, where ωB97X-D3(BJ) finds that lower. Those states were tested for stability only in that functional, from which the others start. The d⁰ molecules of Cr, Ru and Os were tested too, unless a doubt says otherwise, but are taken as open shells only where all four functionals prefer that by 8 kJ/mol or more, since exact exchange favours it. Other singlet molecules are restricted and untested. r²SCAN has no exact exchange, and usually puts barriers too low. Spin–orbit coupling is left out, but for the levels of free O, OH and halogen atoms, which are from separate first-order PBE0 runs in our DFT code.", "CCSD(T)": "On restricted Hartree–Fock orbitals with a frozen core, in def2-TZVPP, plus MP2's change on going to def2-QZVPP. It isn't extrapolated to a complete basis. Transition metals' outer s and p shells, and the d shells of Ga to Br and In to I, are correlated in these valence bases with no counterpoise correction, which overbinds their saddles and complexes (by up to 26 kJ/mol, or 39%, in a few tests in MP2).", "thermal_terms": "Ideal gases at 1 bar, of rigid rotors with unscaled harmonic vibrations, each in one conformer. The entropy of modes under about 100 cm⁻¹ is damped by Grimme's formula. All the methods share these terms.", "rates": "Transition-state theory from the free reactants over each saddle, with Eckart's tunnelling. That is in series with their meeting, as hard spheres 5 Å across, and with the products' parting, by detailed balance with such a meeting (or for a single product, with its falling apart at kT/h). They're forward rates, in the limit of high pressure, with any complex in a steady state. An error of 10 kJ/mol changes one eightfold at 300 °C. The shared entropies' error can be tenfold too, and isn't in the spread."}, "known_errors": ["Against measurements on small molecules, ωB97M-V missed three of our five marks. Its reaction enthalpies are off by 7 kJ/mol on average (8%) in 27 cases with no transition metal, which passed, and by 20 (24%) in 14 with one, which missed. Its 16 rates of abstraction are off threefold on average, which passed. Its 12 other rates are off twentyfold, and their changes between like cases by 106%, which missed. The worst are its only two of transition metals: Ti(NMe2)4 with NH3 is ten million times too slow, for no known reason, and Fe(CO)4 with H2, which changes spin, 20,000 times too fast. Its 20 activation energies are off by 7 kJ/mol (42%), which missed. In that order CCSD(T), which lacks that Ti case, is off by 6%, 16%, elevenfold, eightfold and 21%. Four more cases have no calculated rate. Nearly all the rates are of silanes and germanes, and none is of Mo, W, Ru, Rh or Ir, nor of an exchange between centres, a silylation, an addition to an oxo or a transfer of O.", "In 47 random cases with a rate, most of them small, a separate search from other random starts gave one over ten times higher in 1 (2%), by 300,000 times, and over ten times lower in 2.", "DFT refines only the potential's lowest saddle for a stage, unless that fails. "], "molecules": {"RhF6": {"spin": "quartet", "reacting_bonds": ["Rh–F 1.81 Å, order 0.90"], "charges_e": ["Rh +1.05"], "dipole_D": 0.0, "symmetry_number": 24}, "BCl3": {"spin": "singlet", "reacting_bonds": ["B–Cl 1.74 Å, order 1.33"], "charges_e": ["B +0.16"], "dipole_D": 0.0, "symmetry_number": 6}, "RhClF5": {"spin": "quartet", "other_spins_over_it_kJ_mol": {"doublet, as one determinant that mixes spins (⟨S²⟩ is 1.76 in ωB97M-V), so the pure spin's gap can be far from this": {"ωB97M-V": 2.3, "PW6B95-D3(BJ)": 16.0, "PBE0-D3(BJ)": 20.1, "r²SCAN-D4": 46.4}}, "reacting_bonds": ["Rh–Cl 2.37 Å, order 0.64"], "charges_e": ["Rh +0.86"], "dipole_D": 4.45, "symmetry_number": 4}, "BCl2F": {"spin": "singlet", "reacting_bonds": ["B–F 1.32 Å, order 1.27"], "charges_e": ["B +0.25"], "dipole_D": 0.28, "symmetry_number": 2}}, "reaction_enthalpy_at_298_K_kJ_mol": {"ωB97M-V": -114.3, "PW6B95-D3(BJ)": -108.4, "PBE0-D3(BJ)": -94.9, "r²SCAN-D4": -90.0, "CCSD(T)": -104.1, "range": "24.3 kJ/mol, 24% of their mean size", "signs": "agree"}, "of_which_zero_point_kJ_mol": -1.9, "reaction_entropy_at_298_K_J_mol_K": 37.3, "ωB97M-V_reaction_free_energy_at_1_bar_kJ_mol": {"100 °C": -128.1, "200 °C": -131.5, "300 °C": -134.9, "400 °C": -138.3}, "paths": [{"whole_spin": "quartet", "tries": 192, "path": "The lowest found. A lower one may exist.", "stages": [{"saddle_between": "the reactants' complex and the products' complex, by descents in DFT", "imaginary_mode_cm-1": "96i", "enthalpy_over_the_free_reactants_at_298_K_kJ_mol": {"ωB97M-V": -78.6, "PW6B95-D3(BJ)": -69.0, "PBE0-D3(BJ)": -47.9, "r²SCAN-D4": 13.6, "range": "92.2 kJ/mol, 176% of their mean size", "signs": "differ"}, "of_which_zero_point_kJ_mol": -1.1, "entropy_at_298_K_J_mol_K": -125.1, "parting": ["Rh–F 2.95 Å, order 0.05", "B–Cl 1.94 Å, order 0.80"], "forming": ["Rh–Cl 3.25 Å, order 0.12", "B–F 1.34 Å, order 1.17"], "charge_on_the_first_reactants_atoms_e": -0.25, "spin_on_them": 2.0, "structure_Å": "Rh 0.00 0.00 0.00; F -0.49 1.44 0.97; F 0.97 -1.30 -0.79; F 0.30 1.11 -1.46; F -0.31 -1.11 1.44; F 1.95 0.31 2.20; F -1.61 -0.43 -0.66; Cl 2.61 2.88 1.62; B 3.03 1.01 1.83; Cl 4.57 0.68 2.59; Cl 3.06 1.10 -0.11"}], "lowest_complexes_found": [{"what": "the products' complex", "enthalpy_over_the_free_reactants_at_298_K_kJ_mol": {"ωB97M-V": -246.1, "PW6B95-D3(BJ)": -235.6, "PBE0-D3(BJ)": -216.7, "r²SCAN-D4": -168.3, "range": "77.8 kJ/mol, 36% of their mean size", "signs": "agree"}, "entropy_at_298_K_J_mol_K": -137.4, "parting": ["Rh–F 3.51 Å, order 0.00", "B–Cl 3.30 Å, order 0.00"], "forming": ["Rh–Cl 2.31 Å, order 0.80", "B–F 1.33 Å, order 1.25"], "other_bonds_between_the_two": ["F–B 1.47 Å, order 0.73"], "charge_on_the_first_reactants_atoms_e": -0.15, "spin_on_them": 1.98}, {"what": "the reactants' complex", "enthalpy_over_the_free_reactants_at_298_K_kJ_mol": {"ωB97M-V": -126.2, "PW6B95-D3(BJ)": -112.0, "PBE0-D3(BJ)": -91.2, "r²SCAN-D4": -36.1, "range": "90.1 kJ/mol, 99% of their mean size", "signs": "agree"}, "entropy_at_298_K_J_mol_K": -134.8, "parting": ["Rh–F 2.15 Å, order 0.23", "B–Cl 1.89 Å, order 0.91"], "forming": ["Rh–Cl 3.81 Å, order 0.00", "B–F 1.41 Å, order 0.86"], "charge_on_the_first_reactants_atoms_e": -0.3, "spin_on_them": 2.0}]}], "rates": {"°C": [100, 200, 300, 400], "log10_rate_constant_cm3_per_molecule_and_s": {"ωB97M-V": [-9.6, -9.5, -9.5, -9.5], "PW6B95-D3(BJ)": [-9.6, -9.5, -9.5, -9.5], "PBE0-D3(BJ)": [-9.6, -9.6, -9.6, -9.7], "r²SCAN-D4": [-15.0, -14.6, -14.3, -14.1], "range": [5.4, 5.1, 4.8, 4.6]}, "ωB97M-V_log10_chance_per_collision": [0.0, 0.0, 0.0, 0.0], "ωB97M-V_limited_at_300_°C_by": "the reactants' meeting, so this is only a ceiling, and the need to line up can make the real rate far lower", "ωB97M-V_tunnelling_factor_at_the_highest_saddle": [1.0, 1.0, 1.0, 1.0]}, "doubts": ["Some of these results are doubtful; see the notes after them."], "notes_on_the_results": {"doubts": ["Its highest saddle lies below the free reactants in electronic energy, where transition-state theory overstates the rate. No barrier was sought on the way into the complex before it.", "At 100 °C and 1 bar a complex's free energy in ωB97M-V is 66 kJ/mol under both the free reactants' and the products'. So once collisions have cooled it the pair can be held there, and the products may come far more slowly than this rate, which counts only free reactants."]}, "run_times": ["search over shapes, conformers and spins, with the learned potential OrbMol-v2, 4 runs (4 to 7 atoms): 11 to 31 s each on 4 vCPUs (AMD EPYC, Intel Xeon).", "ωB97X-D3(BJ) relaxations and vibrations, and single points in four functionals, in PySCF, 2 runs (7 atoms): 7,872 to 8,030 s each on 16 vCPUs (AMD EPYC).", "ωB97X-D3(BJ) relaxations and vibrations, and single points in four functionals, in PySCF, 2 runs (4 atoms): 60 to 66 s each on 4 vCPUs (AMD EPYC).", "search for a reaction's path, with the learned potential OrbMol-v2, 2 runs (11 atoms): 120 to 398 s each on 16 vCPUs (AMD EPYC, Intel Xeon).", "ωB97X-D3(BJ) saddle search and vibrations, and single points in four functionals, in PySCF, 2 runs (11 atoms): 6,032 to 6,116 s each on 16 vCPUs (AMD EPYC).", "ωB97X-D3(BJ) relaxation of a complex, its vibrations, and single points in four functionals, in PySCF, 3 runs (11 atoms): 2,697 to 3,988 s each on 16 vCPUs (AMD EPYC, Intel Xeon).", "CCSD(T) in a triple-zeta basis, and MP2 in that and a quadruple-zeta one, in PySCF, 2 runs (7 atoms): 4,445 to 7,225 s each on 16 vCPUs (AMD EPYC, Intel Xeon).", "CCSD(T) in a triple-zeta basis, and MP2 in that and a quadruple-zeta one, in PySCF, 2 runs (4 atoms): 59 to 63 s each on 4 vCPUs (AMD EPYC).", "search for forms with the ligands in other places, with the learned potential OrbMol-v2 (7 atoms): 11 s on 4 vCPUs (Intel Xeon)."]}